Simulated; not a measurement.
{"series": "Ordered monolayers: R = 1H,1H,2H,2H-perfluorodecyl; bare anatase TiO₂(101); 3.45 molecules per nm²", "what_changes": "the head", "about": "These values are gathered from the members' own records, and the series may have further members that aren't given here. A pair of members is compared in the methods that have both. The methods disagree on it if two put it in opposite orders, each by more than any stated margin, and it's otherwise too close to tell if one is within that margin. Signs are counted likewise. A percentage is null where the mean size is within the margin. Agreement between methods doesn't show that they're right.", "quantities": [{"quantity": "the energy of the equation, per molecule, in eV", "methods_and_checks": ["Plane-wave PAW DFT in VASP 6.6.1, at 0 K with no vibrations. rev-vdW-DF2 relaxed the structures, and r²SCAN+rVV10, optB88-vdW and BEEF-vdW are single points on those. These calculations missed our marks against measured monolayers, as their changes of work function are off by 69 to 87%, mostly too negative, and their energies are unchecked. A second, harder search of 55 random layers found a packing over 0.1 eV lower for 3 of them, by up to 0.3 eV (16%). It moved their changes of work function, which depend strongly on the packing, by about 0.14 eV (12%) on average, and by up to 1.6 eV."], "members": [{"member": "R–COOH → RCOO* + H*", "rev-vdW-DF2": -1.91, "r²SCAN+rVV10": -2.22, "optB88-vdW": -2.49, "BEEF-vdW": -1.78}, {"member": "R–NH₂ → RNH₂*", "rev-vdW-DF2": -1.85, "r²SCAN+rVV10": -2.09, "optB88-vdW": -2.42, "BEEF-vdW": -1.83}, {"member": "R–OH → RO* + H*", "note": "Protons moved as it relaxed. In each cell the molecules have given none to the face, where by the equation they give 2. The values are of the relaxed structure.", "rev-vdW-DF2": -1.61, "r²SCAN+rVV10": -1.87, "optB88-vdW": -2.17, "BEEF-vdW": -1.64}, {"member": "R–PO(OH)₂ → RPO₃H* + H*", "rev-vdW-DF2": -2.79, "r²SCAN+rVV10": -3.14, "optB88-vdW": -3.39, "BEEF-vdW": -2.55}, {"member": "R–SH → RS* + H*", "note": "Protons moved as it relaxed. In each cell the molecules have given 1 to the face, where by the equation they give 2. The values are of the relaxed structure.", "rev-vdW-DF2": -1.41, "r²SCAN+rVV10": -1.67, "optB88-vdW": -1.96, "BEEF-vdW": -1.36}, {"member": "R–SO₃H → RSO₃* + H*", "rev-vdW-DF2": -2.4, "r²SCAN+rVV10": -2.74, "optB88-vdW": -3.03, "BEEF-vdW": -2.3}], "agreement": {"margin": 0.1, "all methods": {"on_each_member's_sign": {"agree": 6, "disagree": 0}, "on_each_pair's_order": {"agree": 14, "disagree": 0, "too_close_to_tell": 1}}, "r²SCAN+rVV10 against rev-vdW-DF2": {"on_each_member's_sign": {"agree": 6, "disagree": 0}, "on_each_pair's_order": {"agree": 14, "disagree": 0, "too_close_to_tell": 1}, "mean_difference": -0.293, "mean_absolute_difference_as_percent_of_the_mean_size": 14.7, "mean_absolute_difference_in_changes_between_members_as_percent_of_their_mean_size": 9.0}, "optB88-vdW against rev-vdW-DF2": {"on_each_member's_sign": {"agree": 6, "disagree": 0}, "on_each_pair's_order": {"agree": 14, "disagree": 0, "too_close_to_tell": 1}, "mean_difference": -0.582, "mean_absolute_difference_as_percent_of_the_mean_size": 29.2, "mean_absolute_difference_in_changes_between_members_as_percent_of_their_mean_size": 5.7}, "BEEF-vdW against rev-vdW-DF2": {"on_each_member's_sign": {"agree": 6, "disagree": 0}, "on_each_pair's_order": {"agree": 14, "disagree": 0, "too_close_to_tell": 1}, "mean_difference": 0.085, "mean_absolute_difference_as_percent_of_the_mean_size": 4.8, "mean_absolute_difference_in_changes_between_members_as_percent_of_their_mean_size": 18.5}}}, {"quantity": "the change of work function, in eV", "methods_and_checks": ["Plane-wave PAW DFT in VASP 6.6.1, at 0 K with no vibrations. rev-vdW-DF2 relaxed the structures, and r²SCAN+rVV10, optB88-vdW and BEEF-vdW are single points on those. These calculations missed our marks against measured monolayers, as their changes of work function are off by 69 to 87%, mostly too negative, and their energies are unchecked. A second, harder search of 55 random layers found a packing over 0.1 eV lower for 3 of them, by up to 0.3 eV (16%). It moved their changes of work function, which depend strongly on the packing, by about 0.14 eV (12%) on average, and by up to 1.6 eV."], "members": [{"member": "R–COOH → RCOO* + H*", "rev-vdW-DF2": 0.53, "r²SCAN+rVV10": 0.57, "optB88-vdW": 0.55, "BEEF-vdW": 0.65}, {"member": "R–NH₂ → RNH₂*", "rev-vdW-DF2": -0.98, "r²SCAN+rVV10": -0.99, "optB88-vdW": -0.98, "BEEF-vdW": -0.94}, {"member": "R–OH → RO* + H*", "note": "Protons moved as it relaxed. In each cell the molecules have given none to the face, where by the equation they give 2. The values are of the relaxed structure.", "rev-vdW-DF2": -0.83, "r²SCAN+rVV10": -0.84, "optB88-vdW": -0.84, "BEEF-vdW": -0.8}, {"member": "R–PO(OH)₂ → RPO₃H* + H*", "rev-vdW-DF2": 0.38, "r²SCAN+rVV10": 0.43, "optB88-vdW": 0.39, "BEEF-vdW": 0.48}, {"member": "R–SH → RS* + H*", "note": "Protons moved as it relaxed. In each cell the molecules have given 1 to the face, where by the equation they give 2. The values are of the relaxed structure.", "rev-vdW-DF2": 0.25, "r²SCAN+rVV10": 0.29, "optB88-vdW": 0.25, "BEEF-vdW": 0.31}, {"member": "R–SO₃H → RSO₃* + H*", "rev-vdW-DF2": 0.52, "r²SCAN+rVV10": 0.58, "optB88-vdW": 0.53, "BEEF-vdW": 0.64}], "agreement": {"margin": 0.3, "all methods": {"on_each_member's_sign": {"agree": 5, "disagree": 0, "too_close_to_tell": 1}, "on_each_pair's_order": {"agree": 8, "disagree": 0, "too_close_to_tell": 7}}, "r²SCAN+rVV10 against rev-vdW-DF2": {"on_each_member's_sign": {"agree": 5, "disagree": 0, "too_close_to_tell": 1}, "on_each_pair's_order": {"agree": 8, "disagree": 0, "too_close_to_tell": 7}, "mean_difference": 0.0283, "mean_absolute_difference_as_percent_of_the_mean_size": 6.0, "mean_absolute_difference_in_changes_between_members_as_percent_of_their_mean_size": 4.5}, "optB88-vdW against rev-vdW-DF2": {"on_each_member's_sign": {"agree": 5, "disagree": 0, "too_close_to_tell": 1}, "on_each_pair's_order": {"agree": 8, "disagree": 0, "too_close_to_tell": 7}, "mean_difference": 0.005, "mean_absolute_difference_as_percent_of_the_mean_size": 1.4, "mean_absolute_difference_in_changes_between_members_as_percent_of_their_mean_size": 1.6}, "BEEF-vdW against rev-vdW-DF2": {"on_each_member's_sign": {"agree": 5, "disagree": 0, "too_close_to_tell": 1}, "on_each_pair's_order": {"agree": 8, "disagree": 0, "too_close_to_tell": 7}, "mean_difference": 0.0783, "mean_absolute_difference_as_percent_of_the_mean_size": 13.5, "mean_absolute_difference_in_changes_between_members_as_percent_of_their_mean_size": 6.2}}}]}